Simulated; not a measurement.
{"formula": "AgIn2Te3At", "space_group": "Cm", "property": "orbital make-up of the electronic states", "method": {"name": "r²SCAN+rVV10, with Löwdin's projections of the states", "program": "our DFT code", "known_error": "In our tests on 61 crystals, our DFT code and VASP agreed within 0.05 eV on a centre and 1 point on a share nine times in ten, but another choice of orbitals often changes a share by 10 to 60% of itself, and typically moves a centre by 0.1 eV, or by 0.3 for an early metal's d and 0.7 for a metal's p."}, "notes": ["Our DFT code projects the states on free atoms' orbitals, made orthogonal by Löwdin's method, and our own script averages over energy, so counts and shares are approximate.", "A shell's centre is the mean energy of the middle 80% of its filled states, over all its element's atoms, and its marks are the means around their 10% and 90% points. Its count includes its share of the bonds, so a formally empty shell has one too.", "Energies are from the valence-band top, and states are counted down to −12 eV, or −17 for In 5s, In 5p, Te 5s, Te 5p and At 6p. A shell may have gaps between its marks, so its centre is a mean and needn't be a level. Weight in a distant band can pull a mark far out, and the centre too.", "The shares of the highest filled and the lowest empty state are means over any states that are degenerate with them. Those within 0.3 eV can differ, since a flatter band nearby can outweigh that state.", "The rest of the states lies in shells that aren't named, such as most elements' outer s, or in no orbital, as between the atoms. Most metals' empty p shells aren't projected on, so their neighbours' counts and shares take in part of that weight.", "These states are calculated without spin–orbit coupling, which would split At 6p, In 5p and Te 5p.", "The remaining notes are on the crystal's structure and ground state.", "Nearly all the compounds of At from which the hull is built are copies of like elements' compounds, so a missing competing phase is likelier than usual.", "Spin–orbit coupling, left out unless a result names it, is strong in At. In our r²SCAN tests it raised four astatides' formation energies by 0.2 eV per At atom, lowered KAtF₄'s by as much, and narrowed the astatides' gaps by up to 0.9 eV.", "r²SCAN+rVV10 puts Cu's and Ag's filled d levels too high, so such a compound's gap is typically 0.6 to 1.1 eV too narrow, and can close.", "With spin–orbit coupling a gap in r²SCAN+rVV10 is usually too narrow, so it needn't be nearer the real one than the gap without."], "structure": {"cell": {"a": 14.756, "b": 4.445, "c": 7.917, "beta": 100.05}, "sites": [["Ag", "2a", 0, 0, 0], ["In", "2a", 0.2569, 0, 0.7133], ["In", "2a", 0.5013, 0, 0.4762], ["Te", "2a", 0.4479, 0, 0.7986], ["Te", "2a", 0.6956, 0, 0.4993], ["Te", "2a", 0.9251, 0, 0.2906], ["At", "2a", 0.203, 0, 0.0417]], "relaxed_in": "r²SCAN+rVV10", "starting_structure": "a guess, made by putting other elements into another crystal's structure, with its cell estimated from like compounds, by learned potentials and a fit to DFT's volumes"}, "values": {"filled_shells": {"Ag 4d": {"electrons_per_atom": 9.9, "centre_eV": -3.76, "lower_mark_eV": -4.3, "upper_mark_eV": -2.0}, "In 5s": {"electrons_per_atom": 1.1, "centre_eV": -6.23, "lower_mark_eV": -11.3, "upper_mark_eV": -3.9}, "In 5p": {"electrons_per_atom": 1.7, "centre_eV": null, "lower_mark_eV": null, "upper_mark_eV": -1.6}, "Te 5s": {"electrons_per_atom": 1.7, "centre_eV": -11.18, "lower_mark_eV": -11.9, "upper_mark_eV": -7.4}, "Te 5p": {"electrons_per_atom": 4.4, "centre_eV": -2.57, "lower_mark_eV": -5.2, "upper_mark_eV": -0.8}, "At 6p": {"electrons_per_atom": 5.2, "centre_eV": -2.35, "lower_mark_eV": -4.4, "upper_mark_eV": -1.1}}, "shares_within_0.3_eV_of_the_valence_band_top_percent": {"Te 5p": 74, "Ag 4d": 15, "At 6p": 6, "In 5p": 2, "the rest": 2}, "shares_within_0.3_eV_of_the_conduction_band_bottom_percent": {"In 5s": 36, "Te 5p": 34, "At 6p": 8, "Te 5s": 7, "In 5p": 6, "Ag 4d": 1, "the rest": 7}, "shares_of_the_highest_filled_state_percent": {"Te 5p": 78, "Ag 4d": 15, "At 6p": 4, "In 5p": 1, "the rest": 2}, "shares_of_the_lowest_empty_state_percent": {"In 5s": 37, "Te 5p": 32, "Te 5s": 10, "At 6p": 6, "In 5p": 4, "Ag 4d": 1, "the rest": 11}}, "ground_state": {"method": "r²SCAN+rVV10", "program": "our DFT code", "energy_above_hull_meV_per_atom": 17, "magnetic_order": "none"}, "notes_on_the_results": {"notes": ["Part of In 5p lies far down, among the s bands, which pull its lower mark down to −11.5 eV, and can pull its centre too, which comes out at −4.58 eV, so neither is given as a value."]}, "run_times": {"this_property": ["Our DFT code, r²SCAN+rVV10 single point with density of states (7 atoms, 196 k-points, 1,183-point k-mesh for the density of states): 2.8 min on 16 vCPUs (Intel Xeon)."]}}